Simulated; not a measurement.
{"subject": "Segregation of Zn to the Σ3 (111)[1-10] symmetric tilt boundary of Rh (fcc)", "series": ["Guests at the Σ3 (111)[1-10] symmetric tilt boundary of Rh (fcc), in which the guest changes", "Zn at the grain boundaries of Rh (fcc), in which the boundary changes", "Zn at the Σ3 (111)[1-10] symmetric tilt boundary of fcc metals, in which the host changes"], "method": "Plane-wave PAW r²SCAN, at a cutoff of 450 eV, with no spin–orbit coupling, zero-point energy or entropy. The periodic cell has 144 sites and one guest for every 0.75 nm² of the boundary, 9.3 Å from its images. Its size is fixed, and its second boundary, whose atoms are held, is 13.2 Å away. The learned potential PET-MAD proposed forms at the boundary from 15 starts. r²SCAN relaxed 2 of those forms, mostly the likeliest to be lowest. The perfect crystal, in a cell of 108 sites, was searched likewise. The starts had the guest both on sites and in holes, and an atom that it replaces goes to the perfect crystal. A guest beside a vacancy wasn't tried, and a large one may lie lower there. Relaxations ran to 0.015 eV/Å, looser than the program's default, on 6 k-points with a Gaussian smearing of 0.25 eV. Each energy is a single point on 30 k-points, at a smearing of 0.15 eV, with a search for lower electronic states, extrapolated to no smearing. In those the program solves a few k-points and interpolates to the rest, which isn't its default, and the search's trials take a coarser mesh. The other cells' meshes are about as dense. The other methods are such single points on r²SCAN's lowest structures, scaled to their own volume of Rh: PBEsol (360 eV, lengths × 0.9943) and RPBE (360 eV, lengths × 1.0142). Neighbours are an element's atoms up to 1.25 times as far as its nearest. A segregation energy is a form's energy less that of the guest's lowest form in the perfect crystal, so a negative one means that the boundary binds it. Whether the guest would dissolve or precipitate isn't tested.", "known_errors": "In our tests on 14 cases in metals, twice the area moved the lowest segregation energy by 0.04 eV on average (6% of the mean size, and at most 0.20 eV), and the change in the work of separation by 0.05 eV on average (5% of the mean size, and at most 0.39 eV). Harder searches on other potentials found a form over 0.05 eV lower, in the bulk or at the boundary, in none of 40 random cases, and on the faces in 1 of 40.", "lab_check": "This sort missed its lab check, of segregation energies in metals. Differences between guests' enthalpies in one metal were off by 0.43 eV, or 139% of their measured size. The median of three of our higher-energy boundaries stood for a polycrystal. Ours is the lowest site's energy at 0 K, while a measurement is made hot, and averages over many sites.", "clean_boundary": {"method": "r²SCAN", "crystal": "fcc", "sigma": 3, "disorientation_deg": 60.0, "energy_J_m2": 0.133, "excess_volume_A": 0.0, "work_of_separation_J_m2": 4.39, "roomiest_hole_radius_A": 1.9, "roomiest_hole_radius_in_the_bulk_A": 1.9, "repeat_in_coincidence_cells": 1, "found_by": "A search of 3,485 trials on interatomic potentials, ranked by the learned PET-MAD, varied the grains' slide, the boundary's number of atoms and its repeat, at the crystal's composition. r²SCAN relaxed the lowest candidates, and this is the lowest of those that ended soundly, or the simplest that ties with it."}, "in_the_perfect_crystal": [{"form": "in place of Rh", "r²SCAN": {"site_without_the_guest": {"neighbours": "12 Rh at a mean 2.69 Å", "Voronoi_volume_A3": 13.7}, "guest_to_neighbours_A": {"Rh": [2.69, 2.69, 2.69, 2.69, 2.69, 2.69, 2.69, 2.69, 2.69, 2.69, 2.69, 2.69]}, "guest_Voronoi_volume_A3": 13.7, "largest_move_of_the_host_A": 0.01, "guest_Bader_charge_e": 0.52}}], "at_the_boundary": [{"form": "in place of Rh, on the plane", "such_places_per_nm2": 15.99, "r²SCAN": {"site_without_the_guest": {"neighbours": "12 Rh at a mean 2.69 Å", "Voronoi_volume_A3": 13.8}, "guest_to_neighbours_A": {"Rh": [2.69, 2.69, 2.69, 2.69, 2.69, 2.69, 2.69, 2.69, 2.69, 2.69, 2.69, 2.69]}, "guest_Voronoi_volume_A3": 13.7, "largest_move_of_the_host_A": 0.01, "guest_Bader_charge_e": 0.51, "segregation_energy_eV": -0.1}}, {"form": "in place of Rh, 2.2 Å from the plane", "such_places_per_nm2": 31.98, "r²SCAN": {"site_without_the_guest": {"neighbours": "12 Rh at a mean 2.69 Å", "Voronoi_volume_A3": 13.7}, "guest_to_neighbours_A": {"Rh": [2.68, 2.68, 2.68, 2.68, 2.68, 2.68, 2.69, 2.69, 2.69, 2.69, 2.69, 2.69]}, "guest_Voronoi_volume_A3": 13.7, "largest_move_of_the_host_A": 0.02, "guest_Bader_charge_e": 0.52, "segregation_energy_eV": -0.09}}], "lowest_form": {"segregation_energy_eV": {"r²SCAN": -0.1, "PBEsol": -0.11, "RPBE": -0.09}, "agreement": "The methods agree on the sign. In r²SCAN, PBEsol and RPBE the boundary binds the guest. They span 0.02 eV, or 18% of the largest."}, "cohesion": {"method": "The cell is parted at the weakest cut that was found for the clean boundary (others may be as weak) by 13 Å of vacuum, with a dipole correction, and relaxed. The change in the work of separation is the guest's energy on the faces less that in its lowest form at the boundary (Rice and Wang's measure), so a positive one strengthens it and a negative one embrittles it. This is ideal brittle parting, with no plasticity, and it matters only as far as the guest gathers there. r²SCAN relaxed 2 of the potential's forms on the faces.", "lab_check": "This sort passed its lab check, of the sign of a guest's effect on cohesion in metals. Most of those measurements are loose, and the size of the change is unchecked.", "doubts": ["Some of these results are doubtful; see the notes after them."], "with_the_guest_in_its_lowest_form_on_or_just_under_either_face": {"form": "in place of Rh, in the outermost plane of a face", "r²SCAN": {"site_without_the_guest": {"neighbours": "9 Rh at a mean 2.68 Å"}, "guest_to_neighbours_A": {"Rh": [2.69, 2.69, 2.69, 2.69, 2.7, 2.7, 2.75, 2.75, 2.76]}, "largest_move_of_the_host_A": 0.03, "guest_Bader_charge_e": 0.41, "change_in_work_function_eV": -0.06, "segregation_energy_eV": -0.54}, "change_in_work_of_separation_eV_per_guest": {"r²SCAN": -0.44, "PBEsol": -0.49, "RPBE": -0.43}, "at_this_coverage": {"r²SCAN": {"J_m2": -0.09, "percent_of_the_clean_work": -2.1}}, "agreement": "The methods agree on the sign. In r²SCAN, PBEsol and RPBE it lowers the work of separation of the boundary. They span 0.06 eV, or 12% of the largest."}, "with_the_guest_left_where_that_cut_finds_it": "the same form", "notes_on_the_results": {"doubts": ["In r²SCAN, on the faces, the cell without the guest is magnetic, which may be an artefact."]}}, "structure": {"about": "The lowest form at the boundary, relaxed in r²SCAN, in Å, from the guest outwards. The boundary is normal to z.", "cell": [[8.062, 4.655, 0.0], [-8.062, 4.655, 0.0], [0.0, 0.0, 26.337]], "atoms": "Zn 0.00 0.00 0.00; Rh -1.35 -2.32 0.00; Rh 1.35 -2.32 0.00; Rh -2.69 -0.01 0.00; Rh -1.34 2.33 0.00; Rh 1.34 2.33 0.00; Rh 2.69 -0.01 0.00; Rh -1.34 0.78 -2.20; Rh 0.00 -1.55 -2.20; Rh -1.34 0.78 2.20; Rh 0.00 -1.55 2.20; Rh 1.34 0.78 2.20; Rh 1.34 0.78 -2.20; Rh -2.68 -1.55 2.20; Rh -2.68 -1.55 -2.20; Rh 0.00 3.10 -2.20; Rh 2.68 -1.55 -2.20; Rh 0.00 3.10 2.20; Rh 2.68 -1.55 2.20; Rh -1.34 -0.77 -4.38; Rh -1.34 -0.78 4.38; Rh 0.00 1.55 4.38; Rh 0.00 1.55 -4.38; Rh 1.34 -0.77 4.38; Rh 1.34 -0.77 -4.38; Rh 4.03 2.33 0.00; Rh 0.00 -4.65 0.00; Rh -4.03 2.33 0.00; Rh -4.03 0.78 2.20; Rh -1.34 -3.88 2.20; Rh -1.34 -3.88 -2.20; Rh -4.03 0.78 -2.20; Rh -2.69 3.10 2.20; Rh -2.69 3.10 -2.20; Rh 1.34 -3.88 -2.20; Rh 1.34 -3.88 2.20; Rh 2.69 3.10 -2.20; Rh 4.03 0.78 -2.20; Rh 2.69 3.10 2.20; Rh 4.03 0.78 2.20; Rh -5.37 0.00 0.00; Rh 5.38 0.00 0.00; Rh -2.69 1.55 -4.39; Rh 0.00 -3.11 -4.39; Rh -2.69 1.55 4.39; Rh 0.00 -3.11 4.39; Rh 2.69 1.55 4.39; Rh 2.69 1.55 -4.39; Rh -4.03 -0.77 4.39; Rh -4.03 -0.77 -4.39; Rh -2.68 -3.10 -4.39; Rh -2.68 -3.10 4.39; Rh -1.34 3.88 -4.39; Rh -1.34 3.88 4.39; Rh 2.69 -3.10 -4.39; Rh 2.69 -3.10 4.39; Rh 1.35 3.88 4.39; Rh 1.35 3.88 -4.39; Rh 4.03 -0.77 4.39; Rh 4.03 -0.77 -4.39; Rh 0.00 0.00 -6.58; Rh 0.00 0.00 6.58; Rh -2.69 0.00 6.59; Rh -1.34 2.33 6.59; Rh -2.69 0.00 -6.59; Rh -1.34 2.33 -6.59; Rh -1.34 -2.33 6.59; Rh -1.34 -2.33 -6.59; Rh 1.34 2.33 -6.59; Rh 1.34 2.33 6.59; Rh 1.35 -2.33 6.59; Rh 1.35 -2.33 -6.59; Rh 2.69 0.00 -6.59; Rh 2.69 0.00 6.59; Rh -4.03 2.32 -6.58; Rh -4.03 2.33 6.58; Rh 4.03 2.33 6.58; Rh 4.03 2.33 -6.58; Rh 0.00 -4.65 6.58; Rh 0.00 -4.65 -6.58; Rh -5.37 0.00 6.58; Rh -5.37 0.00 -6.58; Rh 5.38 0.00 6.58; Rh 5.38 0.00 -6.58; Rh -1.34 0.77 8.78; Rh -1.34 0.77 -8.78; Rh 1.34 0.77 8.78; Rh 1.34 0.77 -8.78; Rh 0.00 -1.55 8.78; Rh 0.00 -1.55 -8.78; Rh 0.00 3.10 -8.78; Rh 0.00 3.10 8.78; Rh -2.69 -1.55 8.78; Rh -2.69 -1.55 -8.78; Rh 2.69 -1.55 -8.78; Rh 2.69 -1.55 8.78; Rh -4.03 0.77 8.78; Rh -2.69 3.10 8.78; Rh 2.69 3.10 -8.78; Rh -2.69 3.10 -8.78; Rh 2.69 3.10 8.78; Rh 4.03 0.77 -8.78; Rh -4.03 0.77 -8.78; Rh 4.03 0.77 8.78; Rh 0.00 1.55 10.97; Rh 0.00 1.55 -10.97; Rh 1.34 -0.78 10.97; Rh 1.34 -0.78 -10.97; Rh -1.34 -0.78 10.97; Rh -1.34 -0.78 -10.97; Rh -6.72 0.77 8.78; Rh -6.72 0.77 -8.78; Rh 6.72 0.77 -8.78; Rh 6.72 0.77 8.78; Rh -2.69 1.55 10.97; Rh -2.69 1.55 -10.97; Rh 2.69 1.55 10.97; Rh 2.69 1.55 -10.97; Rh 0.00 -3.11 10.97; Rh 0.00 -3.11 -10.97; Rh 1.34 3.88 10.97; Rh -1.34 3.88 10.97; Rh 1.34 3.88 -10.97; Rh -1.34 3.88 -10.97; Rh 4.03 -0.78 10.97; Rh 4.03 -0.78 -10.97; Rh -4.03 -0.78 10.97; Rh -4.03 -0.78 -10.97; Rh 5.37 1.55 10.97; Rh -5.38 1.55 10.97; Rh 5.37 1.55 -10.97; Rh -5.37 1.55 -10.97; Rh 0.00 -0.01 13.17; Rh 1.34 2.32 13.17; Rh -1.34 2.32 13.17; Rh 2.69 -0.01 13.17; Rh -2.69 0.00 13.17; Rh 1.34 -2.33 13.17; Rh -1.34 -2.33 13.17; Rh 0.00 4.65 13.17; Rh 4.03 2.32 13.17; Rh -4.03 2.32 13.17; Rh 5.37 -0.01 13.17; Rh -5.38 -0.01 13.17"}, "run_times": ["relaxations with the learned potential PET-MAD, which propose the guest's sites, 3 runs (108 to 144 atoms): 60 to 159 s each on 16 vCPUs (AMD EPYC, Intel Xeon).", "r²SCAN relaxation, 7 runs (108 to 144 atoms): 100 to 511 s each on 8 vCPUs (AMD EPYC, AMD EPYC 9755).", "r²SCAN single point, with a search for lower electronic states, in the DFT code, 2 runs (108 to 144 atoms): 33 to 108 s each on one H200.", "r²SCAN single point, with a search for lower electronic states, in the DFT code, 3 runs (108 to 144 atoms): 470 to 1,679 s each on 16 vCPUs (AMD EPYC, AMD EPYC 9755, Intel Xeon 6975P-C).", "PBEsol stresses of the perfect crystal, for its lattice, in the DFT code (1 atoms): 6 s on 16 vCPUs (AMD EPYC).", "PBEsol single point, with a search for lower electronic states, in the DFT code, 2 runs (108 atoms): 144 to 248 s each on 8 vCPUs (AMD EPYC).", "RPBE stresses of the perfect crystal, for its lattice, in the DFT code (1 atoms): 5 s on 16 vCPUs (AMD EPYC).", "RPBE single point, with a search for lower electronic states, in the DFT code, 2 runs (108 atoms): 247 to 381 s each on 8 vCPUs (AMD EPYC).", "r²SCAN single point, with a search for lower electronic states, in the DFT code, 2 runs (144 atoms): 61 to 183 s each on one H100.", "PBEsol single point, with a search for lower electronic states, in the DFT code, 2 runs (144 atoms): 43 to 50 s each on one H100.", "PBEsol single point, with a search for lower electronic states, in the DFT code, 2 runs (144 atoms): 31 to 54 s each on one H200.", "RPBE single point, with a search for lower electronic states, in the DFT code, 2 runs (144 atoms): 46 to 51 s each on one H100.", "RPBE single point, with a search for lower electronic states, in the DFT code, 2 runs (144 atoms): 31 to 49 s each on one H200.", "r²SCAN relaxation, 3 runs (144 atoms): 736 to 1,900 s each on 16 vCPUs (AMD EPYC, AMD EPYC 9755, Intel Xeon).", "r²SCAN relaxation (144 atoms): 39 s on one H100."]}